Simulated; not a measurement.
{"material": "I4₁/amd In₂S₃(001) on P-42₁m BaSe₃(001)", "family": "junctions of semiconductors and insulators", "design": {"substrate": "BaSe3", "film": "In2S3", "fit": 1}, "method": "One abrupt interface between two stoichiometric slabs in vacuum, at 0 K, with the film strained to the substrate. Indices are on the axes of each space group's standard setting. Each crystal was relaxed beforehand in r²SCAN+rVV10 in VASP. The learned potential PET-MAD ranked its faces and endings, and with D3 chose the arrangement, and but for magnetic metals and some other magnets set the film's thinning and inner displacements and each slab's far face, which DFT holds as they are. r²SCAN+rVV10 in our DFT code (PAW, 480 eV, dipole correction) relaxed up to 6 Å on each side of the interface, and the same atoms of each slab alone, for up to three pairs of endings. The values are those of the pair with the highest work of separation less the cost of its two cuts, which is the potential's less what the bare slabs gain in DFT. Band edges are those of the unstrained bulk crystals in HSE06, plus any spin–orbit shift from r²SCAN in VASP, lined up by the atoms' potentials in each slab's middle, and followed to the interface along any field there.", "check_against_measurements": {"summary": "The valence offsets were compared with published measurements on 103 pairs, whatever face was measured, and the conduction offsets on 40, many of them derived from measured gaps. They were 0.91 and 0.93 eV off (root mean square). Half of the valence offsets were within 0.38 eV, but 19 missed by over 1 eV, and the worst by 3.9 eV. Sorted afterwards, those with a face that is said to be made neutral by a partly filled plane, or with a warning of a field, did no better than predicting no change, and those with a gap of over 6 eV were about 1.2 eV off. The work and the dipole are unchecked. About a fifth of the library was added after this comparison: most of its magnets, ordered alloys and semimetals, every crystal of over 24 atoms, and those with Pr, Nd or a noble gas.", "properties": {"valence offset": {"bar": "missed, with a mean error in a change of 0.92 eV, against a bar of 0.35 and 1.76 for predicting no change", "least_change_taken_as_resolved": "0.95 eV"}, "conduction offset": {"bar": "missed, with a mean error in a change of 0.70 eV, against a bar of 0.35 and 1.42 for predicting no change", "least_change_taken_as_resolved": "0.95 eV"}}}, "known_limit": "Our DFT code often warns that a k-mesh, which is shifted off Γ, lacks the crystal's symmetry. For 107 bulk crystals with that warning, the HSE06 gaps were within 0.1 eV of VASP's. Its effect on the slabs is untested.", "warnings": ["Only those faces of In₂S₃ that have small cells were tried, so it may have one of lower energy.", "Nothing tests how far the two crystals would react in time, or whether this interface could be grown. Other faces, endings or oxygen contents can give very different values."], "caution": "Some of these results are doubtful; see the notes after them.", "substrate": {"formula": "BaSe3", "space_group": "P-42_1m", "lattice_lengths_A": [7.308, 7.308, 4.229], "face": "(001)", "cells_in_the_ending": 1, "outer_planes_before_relaxing": "Se₂, Se at 1.3 Å, Ba₂ at 2.1 Å, Se at 2.8 Å (the cut goes through a plane of Se₄, and leaves it partly filled, with Se₂)", "on_the_relaxed_bare_face": "each element's outermost atom lies at a depth of 0.0 Å for Se and 1.9 Å for Ba", "hse06_gap_eV": 1.86, "r2scan_rvv10_gap_without_spin_orbit_coupling_eV": 1.33, "spin_orbit_coupling_included": true, "bare_ionisation_energy_eV": 6.42, "bare_electron_affinity_eV": 4.56}, "film": {"formula": "In2S3", "space_group": "I4_1/amd", "lattice_lengths_A": [7.643, 7.643, 32.488], "face": "(001)", "cells_in_the_ending": 1, "outer_planes_before_relaxing": "In₂S₄, In at 1.3 Å, In₂S₄ at 2.8 Å", "on_the_relaxed_bare_face": "each element's outermost atom lies at a depth of 0.0 Å for S and 0.7 Å for In", "note": "The lattice lengths are the unstrained crystal's, and the bare levels the strained film's.", "hse06_gap_eV": 1.93, "r2scan_rvv10_gap_without_spin_orbit_coupling_eV": 1.45, "spin_orbit_coupling_included": true, "bare_ionisation_energy_eV": 6.77, "bare_electron_affinity_eV": 4.83}, "fit": "1 cell of In₂S₃(001) on 1 of BaSe₃(001), with [100] along [100], in 53.4 Å² and 108 atoms; the film is strained by −4.4% and −4.4% in the plane and +5.5% along its normal", "values": {"valence_offset_eV": 0.3, "conduction_offset_eV": 0.37, "work_of_separation_J_per_m2": 0.32, "shortest_distance_across_A": 2.88, "interface_dipole_eV": 0.64, "alignment": "staggered (type II), with the lower conduction edge in BaSe₃ and the higher valence edge in In₂S₃"}, "standard_errors": {}, "definitions": {"valence_offset_eV": "The film's valence edge less the substrate's.", "conduction_offset_eV": "The film's conduction edge less the substrate's.", "work_of_separation_J_per_m2": "The energy to part the interface into two relaxed slabs, with the film still strained.", "shortest_distance_across_A": "The shortest distance between an atom of the substrate and one of the film.", "interface_dipole_eV": "How far joining raises the film's levels against the substrate's, from where a common vacuum level puts them."}, "search": ["the learned potential PET-MAD, with D3's dispersion, relaxed 32 placings, and has a work of separation of 0.32 J/m² for this one", "BaSe₃ ends, before relaxing and in one cell of its face, in Se₂, Se at 1.3 Å, Ba₂ at 2.1 Å, Se at 2.8 Å (the cut goes through a plane of Se₄, and leaves it partly filled, with Se₂)", "In₂S₃ ends, before relaxing and in one cell of its face, in In₂S₄, In at 1.3 Å, In₂S₄ at 2.8 Å"], "other_endings": [], "bonding": "shortest distance across 2.88 Å (In–Se, the film's atom first); contacts within 1.17 times their covalent radii and 0.7 Å of both atoms' shortest: In–Se 1.9 per nm² at 2.88 Å", "structure": {"cell_A": [[7.308, 0.0, 0.0], [0.0, 7.308, 0.0], [0.0, 0.0, 64.8]], "symbols": "Se Se Se Ba Ba Se Se Se Se Se Se Ba Ba Se Se Se Se Se Se Ba Ba Se Se Se Se Se Se Ba Ba Se Se Se Se Se Se Ba Ba Se Se Se Se Se Se Ba Ba Se Se Se S S In In S S In S S In In S S In S S In In S S S S In In S S In S S In In S S In S S In In S S S S In In S S In S S In In S S In S S In In S S", "substrate_atoms": 48, "positions_from_the_learned_potential_A": [[1.35, 5.03, 6.9], [5.94, 2.3, 6.89], [7.3, 3.66, 8.28], [7.31, 0.02, 8.82], [3.65, 3.67, 8.81], [3.66, 0.01, 9.67], [2.22, 1.44, 10.9], [5.09, 5.88, 10.9], [1.41, 5.07, 11.07], [5.89, 2.24, 11.07], [0.0, 3.65, 12.37], [0.0, 0.0, 13.1], [3.65, 3.65, 13.1], [3.65, 0.0, 13.82], [2.26, 1.4, 15.15], [5.05, 5.91, 15.15], [1.4, 5.05, 15.27], [5.91, 2.26, 15.27], [0.0, 3.65, 16.6], [0.0, 0.0, 17.32], [3.65, 3.65, 17.32], [3.65, 0.0, 18.05], [2.26, 1.4, 19.38], [5.05, 5.91, 19.38], [1.4, 5.05, 19.5], [5.91, 2.26, 19.5], [0.0, 3.65, 20.83], [0.0, 0.0, 21.55], [3.65, 3.65, 21.55], [3.65, 0.0, 22.28], [2.26, 1.4, 23.61], [5.05, 5.91, 23.61], [1.4, 5.05, 23.72], [5.91, 2.26, 23.72], [0.0, 3.65, 25.06], [0.0, 0.0, 25.78], [3.65, 3.65, 25.78], [3.66, 7.3, 26.51], [2.23, 1.41, 27.81], [5.07, 5.89, 27.82], [1.41, 5.09, 28.02], [5.88, 2.21, 28.0], [7.29, 3.66, 29.26], [7.3, 0.03, 30.1], [3.63, 3.62, 30.02], [3.62, 0.06, 30.53], [2.26, 1.4, 31.89], [4.98, 5.89, 31.91], [3.3, 0.56, 57.9], [3.3, 4.49, 57.91], [5.13, 6.18, 57.26], [1.47, 6.18, 57.25], [6.95, 4.39, 57.28], [6.95, 0.66, 57.28], [3.3, 2.53, 56.41], [5.16, 6.18, 54.7], [1.44, 6.18, 54.69], [6.95, 4.27, 54.68], [6.95, 0.77, 54.68], [1.54, 2.52, 54.61], [5.06, 2.52, 54.6], [3.3, 6.18, 53.13], [6.95, 4.38, 52.07], [6.95, 0.68, 52.07], [1.34, 2.53, 51.87], [5.26, 2.53, 51.86], [3.3, 0.81, 51.62], [3.3, 4.25, 51.63], [1.58, 2.53, 49.17], [5.02, 2.53, 49.17], [3.29, 0.56, 48.92], [3.3, 4.49, 48.93], [5.15, 6.18, 48.72], [1.45, 6.18, 48.72], [6.95, 2.53, 47.67], [3.29, 0.71, 46.21], [3.3, 4.34, 46.22], [5.13, 6.18, 46.11], [1.47, 6.18, 46.11], [6.96, 4.34, 46.01], [6.95, 0.71, 46.01], [3.3, 2.53, 44.56], [5.1, 6.18, 43.5], [1.5, 6.18, 43.5], [6.96, 4.48, 43.3], [6.95, 0.57, 43.29], [1.37, 2.53, 43.06], [5.24, 2.53, 43.05], [6.95, 4.24, 40.6], [6.95, 0.81, 40.6], [1.61, 2.53, 40.35], [4.99, 2.53, 40.36], [3.3, 0.68, 40.15], [3.3, 4.38, 40.15], [6.87, 6.18, 39.11], [1.42, 2.52, 37.64], [5.19, 2.53, 37.64], [3.33, 0.73, 37.57], [3.3, 4.29, 37.53], [5.12, 6.16, 37.43], [1.47, 6.17, 37.58], [6.96, 2.55, 35.86], [3.23, 0.69, 35.03], [3.2, 4.39, 34.95], [4.99, 6.2, 34.71], [1.4, 6.21, 35.04], [6.93, 4.48, 34.3], [6.93, 0.61, 34.34]], "relaxed_positions_A": [[1.35, 5.03, 6.9], [5.94, 2.3, 6.89], [7.3, 3.66, 8.28], [7.31, 0.02, 8.82], [3.65, 3.67, 8.81], [3.66, 0.01, 9.67], [2.22, 1.44, 10.9], [5.09, 5.88, 10.9], [1.41, 5.07, 11.07], [5.89, 2.24, 11.07], [0.0, 3.65, 12.37], [0.0, 0.0, 13.1], [3.65, 3.65, 13.1], [3.65, 0.0, 13.82], [2.26, 1.4, 15.15], [5.05, 5.91, 15.15], [1.4, 5.05, 15.27], [5.91, 2.26, 15.27], [0.0, 3.65, 16.6], [0.0, 0.0, 17.32], [3.65, 3.65, 17.32], [3.65, 0.0, 18.05], [2.26, 1.4, 19.38], [5.05, 5.91, 19.38], [1.4, 5.05, 19.5], [5.91, 2.26, 19.5], [0.0, 3.65, 20.83], [0.0, 0.0, 21.55], [3.65, 3.65, 21.55], [3.65, 0.0, 22.28], [2.26, 1.4, 23.61], [5.05, 5.91, 23.61], [1.4, 5.05, 23.72], [5.91, 2.26, 23.72], [0.0, 3.65, 25.06], [0.0, 0.0, 25.78], [3.65, 3.65, 25.78], [3.66, 7.3, 26.47], [2.24, 1.39, 27.79], [5.05, 5.89, 27.8], [1.4, 5.08, 28.03], [5.89, 2.23, 28.0], [7.28, 3.66, 29.28], [7.28, 0.02, 30.12], [3.61, 3.59, 30.06], [3.63, 0.01, 30.5], [2.27, 1.33, 31.89], [4.98, 5.86, 31.89], [3.31, 0.57, 57.91], [3.31, 4.5, 57.92], [5.14, 6.19, 57.27], [1.48, 6.19, 57.26], [6.96, 4.41, 57.29], [6.96, 0.67, 57.29], [3.31, 2.54, 56.42], [5.17, 6.19, 54.71], [1.46, 6.19, 54.7], [6.96, 4.29, 54.69], [6.96, 0.78, 54.69], [1.55, 2.53, 54.62], [5.07, 2.53, 54.61], [3.31, 6.2, 53.14], [6.97, 4.39, 52.08], [6.96, 0.69, 52.08], [1.35, 2.54, 51.88], [5.27, 2.54, 51.88], [3.31, 0.82, 51.63], [3.31, 4.26, 51.64], [1.59, 2.54, 49.18], [5.03, 2.54, 49.18], [3.31, 0.58, 48.93], [3.31, 4.5, 48.94], [5.16, 6.19, 48.73], [1.46, 6.19, 48.73], [6.97, 2.54, 47.68], [3.31, 0.72, 46.22], [3.32, 4.35, 46.23], [5.14, 6.19, 46.12], [1.48, 6.19, 46.12], [6.97, 4.35, 46.02], [6.96, 0.73, 46.02], [3.31, 2.54, 44.57], [5.12, 6.19, 43.51], [1.51, 6.19, 43.51], [6.97, 4.5, 43.31], [6.96, 0.58, 43.3], [1.38, 2.54, 43.07], [5.25, 2.54, 43.07], [6.96, 4.26, 40.61], [6.96, 0.82, 40.61], [1.62, 2.54, 40.37], [5.0, 2.54, 40.37], [3.31, 0.69, 40.16], [3.31, 4.39, 40.16], [6.89, 6.19, 39.12], [1.42, 2.54, 37.64], [5.2, 2.55, 37.63], [3.33, 0.75, 37.57], [3.31, 4.31, 37.54], [5.14, 6.18, 37.44], [1.47, 6.19, 37.56], [6.97, 2.57, 35.85], [3.26, 0.72, 35.02], [3.23, 4.42, 34.94], [5.03, 6.22, 34.75], [1.44, 6.24, 35.01], [6.96, 4.51, 34.3], [6.94, 0.63, 34.32]], "largest_force_eV_per_A": 0.029}, "notes_on_the_results": {"warnings": ["BaSe₃'s bare levels, and so the dipole, are those of its partly filled plane, and may be far from a real surface's. So may the line-up, where the crystals hardly bond."]}, "run_times": ["structure search with the learned potential PET-MAD and D3 (108 atoms): 258 s on 16 vCPUs (AMD EPYC).", "r²SCAN+rVV10 potentials and edges of a bulk crystal in our DFT code, 2 runs (8 to 40 atoms): 6 to 16 s each on 16 vCPUs (AMD EPYC).", "HSE06 band edges of a bulk crystal in our DFT code (8 atoms): 23 s on 16 vCPUs (AMD EPYC).", "HSE06 band edges of a bulk crystal in our DFT code (40 atoms): 16 s on 60 vCPUs (AMD EPYC).", "r²SCAN+rVV10 relaxation of a slab in our DFT code, 3 runs (48 to 108 atoms): 34 to 274 s each on 16 vCPUs (AMD EPYC, Intel Xeon).", "r²SCAN+rVV10 single point of a slab in our DFT code, 3 runs (48 to 108 atoms): 65 to 201 s each on 16 vCPUs (Intel Xeon)."]}